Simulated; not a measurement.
{"formula": "RaSrCaMoO6", "space_group": "F-43m", "property": "effective masses", "method": {"name": "r²SCAN without spin–orbit coupling or phonons, as the bare bands' conductivity masses, averaged over each edge's carriers at 300 K", "program": "The DFT code and BoltzTraP2 26.3.1", "known_error": "In our tests against HSE06 with spin–orbit coupling, r²SCAN's mean masses were 8% off for the electrons of 12 semiconductors and 13% off for the holes of nine, which were mostly too light."}, "notes": ["The distance to the next band is the least at one k-point, among the states within 0.1 eV of the edge.", "The remaining notes are on the crystal's structure and ground state.", "Nearly all the compounds of Ra from which the hull is built are copies of like elements' compounds, so a missing competing phase is likelier than usual.", "The gap in r²SCAN is typically 20 to 30% too narrow, by our tests."], "values": {"electron_mass_mₑ": 0.95, "electron_density_of_states_mass_mₑ": 2.3, "effective_density_of_conduction_states_at_300_K_per_cm3": 8.9e+19, "conduction_bottom_at": "X", "distance_to_the_next_conduction_band_eV": 0.81, "hole_mass_mₑ": 2.5, "hole_density_of_states_mass_mₑ": 8.3, "effective_density_of_valence_states_at_300_K_per_cm3": 6e+20, "valence_top_at": "Γ", "distance_to_the_next_valence_band_eV": 0.0}, "structure": {"cell": {"a": 8.374}, "sites": [["Ra", "4a", 0, 0, 0], ["Sr", "4b", 0.5, 0.5, 0.5], ["Ca", "4c", 0.25, 0.25, 0.25], ["Mo", "4d", 0.75, 0.75, 0.75], ["O", "24g", 0.5209, 0.25, 0.25]], "relaxed_in": "r²SCAN", "starting_structure": "a guess, made by putting other elements into another crystal's structure, with its cell estimated from like compounds, by learned potentials and a fit to DFT's volumes"}, "ground_state": {"method": "r²SCAN", "program": "dft", "energy_above_hull_meV_per_atom": 43, "magnetic_order": "none"}, "notes_on_the_results": {"notes": ["Three bands meet at the valence top, to within 5 meV."]}, "run_times": {"this_property": ["r²SCAN single point with band energies, 3 runs (10 atoms, 4×4×4 k-mesh): from 15 s (bands at 20 k-points) to 72 s (bands at 161 k-points) on 4 vCPUs (Intel Xeon), summing to 2.2 min.", "r²SCAN single point with band energies, 2 runs (10 atoms, 4×4×4 k-mesh, bands at 320 k-points): 21 to 36 s each on 16 vCPUs (Intel Xeon).", "BoltzTraP2, band interpolation and Boltzmann transport (10 atoms, 9 bands, 265 irreducible k-points): 6 s on 4 vCPUs (AMD EPYC).", "Together these used 25 vCPU-minutes."]}}